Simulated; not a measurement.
{"material": "amorphous As₂₂Si₇Te₇₁", "family": "chalcogenide glasses", "design": {"Ge": 0, "As": 22, "Sb": 0, "Si": 7, "Ga": 0, "chalcogens": {"Te": 100}}, "nominal_atomic_percent": {"As": 22, "Si": 7, "Te": 71.0}, "method": "One small cell of this glass, which a learned potential quenched from the melt. r²SCAN-D3 in the DFT code relaxed the atoms without spin, in a cell whose volume the potential had set, and HSE06 was run on the result. A gap lies between a cell's highest filled and lowest empty levels at Γ. The gap without tail states leaves about four orbitals per hundred atoms out of each band. The formation energy is from the elements' crystals, with no correction. The quench is many orders of magnitude faster than any real melt's, and the glass has no hydrogen or pores, so a deposited film may be denser or lighter. This composition may crystallise or unmix when it is really melted. In tests r²SCAN-D3 lowered the potential's resting cells by 20 to 75 meV/atom, so the potential's structures are approximate.", "check_against_measurements": "None of these values has been checked against measurements.", "atoms_in_the_cell": {"As": 18, "Si": 5, "Te": 58}, "shows_crystalline_order": false, "formation_energy_ev_per_atom": 0.1, "r2scan_gap_ev": 0.524, "r2scan_gap_without_tail_states_ev": 0.912, "hse06_gap_ev": 0.823, "hse06_gap_without_tail_states_ev": 1.243, "relaxation": {"converged": true, "steps": 36, "energy_change_ev": -3.452, "largest_force_left_ev_per_angstrom": 0.048}, "structure_from_the_learned_potential": {"cubic_cell_side_angstrom": 14.029, "positions_angstrom": {"As": [[10.2, 12.38, 8.904], [13.539, 3.497, 10.495], [12.056, 0.444, 1.939], [11.833, 10.111, 0.556], [6.411, 3.032, 11.588], [5.529, 11.283, 2.395], [1.167, 3.08, 7.293], [9.133, 9.566, 5.986], [5.388, 5.752, 4.288], [3.091, 10.933, 2.307], [4.703, 2.58, 13.423], [10.065, 11.84, 0.227], [6.03, 9.246, 3.757], [4.825, 10.133, 5.775], [11.675, 9.103, 6.29], [0.644, 0.498, 12.971], [4.3, 4.01, 2.918], [2.341, 10.796, 10.283]], "Si": [[1.346, 2.33, 11.552], [13.746, 1.707, 0.764], [12.134, 10.906, 2.827], [0.129, 4.52, 5.681], [13.79, 3.626, 3.579]], "Te": [[11.482, 12.918, 6.62], [8.699, 10.222, 8.475], [1.186, 4.989, 9.131], [13.356, 10.968, 7.424], [7.509, 13.797, 11.834], [7.786, 7.962, 13.914], [1.438, 8.691, 14.016], [13.771, 12.806, 3.107], [5.541, 10.439, 13.872], [1.459, 6.633, 5.371], [3.214, 13.453, 1.47], [12.927, 8.787, 3.98], [0.616, 7.065, 11.918], [9.862, 6.206, 0.518], [8.768, 10.052, 1.772], [2.614, 4.09, 12.853], [12.728, 3.911, 14.025], [5.547, 1.831, 3.676], [8.143, 3.673, 6.257], [9.129, 6.565, 3.386], [8.393, 0.272, 8.722], [9.958, 11.879, 3.767], [2.022, 9.093, 8.277], [7.463, 0.378, 0.564], [12.221, 13.752, 12.267], [8.291, 7.058, 6.198], [5.827, 4.489, 0.831], [11.725, 2.236, 3.904], [9.324, 2.408, 0.391], [8.993, 1.003, 6.071], [6.528, 5.722, 11.865], [10.583, 5.579, 11.605], [6.38, 12.257, 5.591], [3.396, 1.07, 5.245], [7.413, 6.297, 9.154], [10.716, 2.049, 11.93], [3.0, 1.191, 9.942], [4.852, 13.863, 7.278], [10.49, 8.412, 11.498], [8.403, 3.878, 3.436], [4.925, 3.262, 9.459], [4.844, 11.505, 9.754], [11.714, 4.956, 6.108], [13.11, 1.936, 8.439], [13.058, 8.938, 10.523], [1.065, 12.863, 9.25], [3.922, 12.558, 12.984], [1.489, 2.127, 2.55], [13.552, 5.608, 2.054], [3.752, 5.331, 6.327], [12.064, 7.062, 7.933], [8.994, 11.373, 11.883], [4.185, 7.631, 2.886], [2.558, 11.145, 4.857], [9.327, 4.294, 9.275], [0.027, 11.017, 13.435], [5.534, 9.056, 10.88], [4.414, 7.627, 8.676]]}}, "structure_relaxed_by_dft": {"cubic_cell_side_angstrom": 14.029, "positions_angstrom": {"As": [[10.243, 12.62, 8.928], [13.725, 3.163, 9.893], [12.092, 0.422, 1.873], [11.711, 10.098, 0.554], [6.544, 3.141, 11.928], [5.087, 11.54, 2.843], [1.989, 3.206, 6.812], [9.163, 9.692, 6.161], [5.608, 5.878, 4.147], [2.827, 10.625, 2.582], [4.573, 2.603, 13.408], [9.978, 11.827, 0.139], [6.108, 9.51, 3.822], [4.854, 9.809, 5.947], [11.48, 8.872, 6.402], [0.777, 0.529, 12.702], [4.124, 4.19, 3.138], [2.152, 10.788, 10.658]], "Si": [[1.504, 2.351, 11.295], [13.733, 1.633, 0.51], [11.785, 10.835, 2.895], [0.676, 4.569, 5.268], [0.056, 3.772, 3.165]], "Te": [[11.332, 13.023, 6.557], [8.963, 10.279, 8.697], [1.082, 5.226, 9.072], [12.945, 10.864, 7.294], [7.508, 13.671, 11.883], [7.789, 7.573, 13.505], [1.184, 8.826, 0.425], [13.367, 12.688, 3.553], [5.696, 11.32, 0.292], [1.647, 6.885, 5.019], [2.407, 13.168, 2.032], [12.125, 8.527, 3.889], [0.648, 7.225, 12.073], [9.938, 6.209, 0.572], [8.491, 10.278, 1.686], [2.654, 4.199, 12.521], [12.603, 3.814, 13.765], [5.274, 2.186, 4.346], [8.834, 3.628, 6.104], [9.215, 5.782, 3.105], [8.435, 0.517, 8.824], [9.622, 11.962, 3.597], [2.208, 9.354, 8.465], [7.506, 0.316, 0.504], [12.85, 13.777, 11.123], [8.097, 7.283, 6.285], [5.554, 4.452, 0.95], [12.108, 2.268, 3.747], [9.64, 2.202, 0.425], [8.545, 0.86, 6.044], [6.282, 5.824, 11.825], [10.903, 5.308, 11.147], [6.128, 12.196, 6.166], [2.655, 1.089, 5.088], [7.547, 6.576, 8.979], [10.8, 1.842, 11.958], [3.387, 1.147, 10.025], [4.185, 13.744, 7.191], [10.573, 7.991, 11.417], [8.071, 3.14, 3.327], [5.305, 3.172, 9.623], [4.668, 11.651, 10.633], [12.329, 4.958, 5.979], [0.003, 1.737, 7.669], [13.156, 8.86, 10.553], [1.057, 12.848, 9.412], [3.41, 12.791, 13.489], [1.706, 2.339, 1.889], [13.731, 5.701, 1.615], [3.986, 6.186, 6.231], [12.969, 6.769, 8.009], [8.814, 11.118, 11.948], [4.748, 7.719, 2.532], [2.475, 10.606, 5.193], [9.012, 4.216, 9.249], [13.974, 11.121, 13.735], [4.933, 9.085, 11.649], [4.469, 7.835, 9.218]]}}, "run_times": ["a learned potential's quench at 0.5 K/ps in LAMMPS, 4 melts to a run, 4 runs (400 atoms): 4,513 to 5,137 s each on 4 vCPUs (Intel Xeon).", "a learned potential's quench of 6 small cells in LAMMPS (82 atoms): 162 s on 4 vCPUs (Intel Xeon).", "r²SCAN-D3 relaxation, 6 runs (80 to 82 atoms): 245 to 471 s each on 16 vCPUs (AMD EPYC, Intel Xeon).", "r²SCAN-D3 single point, 6 runs (80 to 82 atoms): 10 to 17 s each on 16 vCPUs (AMD EPYC, Intel Xeon).", "HSE06 single point, 6 runs (80 to 82 atoms): 35 to 65 s each on 16 vCPUs (AMD EPYC, Intel Xeon)."]}